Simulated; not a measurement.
{"material": "Pnma Mg₂SiO₄(100) on I-42d CuBS₂(103)", "family": "junctions of semiconductors and insulators", "design": {"substrate": "CuBS2", "film": "Mg2SiO4", "fit": 1}, "method": "One abrupt interface between two stoichiometric slabs in vacuum, at 0 K, with the film strained to the substrate. Indices are on the axes of each space group's standard setting. Each crystal was relaxed beforehand in r²SCAN+rVV10 in VASP. The learned potential PET-MAD ranked its faces and endings, and with D3 chose the arrangement, and but for magnetic metals and some other magnets set the film's thinning and inner displacements and each slab's far face, which DFT holds as they are. r²SCAN+rVV10 in our DFT code (PAW, 480 eV, dipole correction) relaxed up to 6 Å on each side of the interface, and the same atoms of each slab alone, for up to three pairs of endings. The values are those of the pair with the highest work of separation less the cost of its two cuts, which is the potential's less what the bare slabs gain in DFT. Band edges are those of the unstrained bulk crystals in HSE06, plus any spin–orbit shift from r²SCAN in VASP, lined up by the atoms' potentials in each slab's middle, and followed to the interface along any field there.", "check_against_measurements": {"summary": "The valence offsets were compared with published measurements on 103 pairs, whatever face was measured, and the conduction offsets on 40, many of them derived from measured gaps. They were 0.91 and 0.93 eV off (root mean square). Half of the valence offsets were within 0.38 eV, but 19 missed by over 1 eV, and the worst by 3.9 eV. Sorted afterwards, those with a face that is said to be made neutral by a partly filled plane, or with a warning of a field, did no better than predicting no change, and those with a gap of over 6 eV were about 1.2 eV off. The work and the dipole are unchecked. About a fifth of the library was added after this comparison: most of its magnets, ordered alloys and semimetals, every crystal of over 24 atoms, and those with Pr, Nd or a noble gas.", "properties": {"valence offset": {"bar": "missed, with a mean error in a change of 0.92 eV, against a bar of 0.35 and 1.76 for predicting no change", "least_change_taken_as_resolved": "0.95 eV"}, "conduction offset": {"bar": "missed, with a mean error in a change of 0.70 eV, against a bar of 0.35 and 1.42 for predicting no change", "least_change_taken_as_resolved": "0.95 eV"}}}, "known_limit": "Our DFT code often warns that a k-mesh, which is shifted off Γ, lacks the crystal's symmetry. For 107 bulk crystals with that warning, the HSE06 gaps were within 0.1 eV of VASP's. Its effect on the slabs is untested.", "warnings": ["Only those faces of Mg₂SiO₄ that have small cells were tried, so it may have one of lower energy.", "Nothing tests how far the two crystals would react in time, or whether this interface could be grown. Other faces, endings or oxygen contents can give very different values."], "caution": "Some of these results are doubtful; see the notes after them.", "substrate": {"formula": "CuBS2", "space_group": "I-42d", "lattice_lengths_A": [4.974, 4.974, 9.012], "face": "(103)", "cells_in_the_ending": 1, "outer_planes_before_relaxing": "Cu, S at 0.3 Å, CuS at 0.7 Å, B at 1.3 Å", "on_the_relaxed_bare_face": "each element's outermost atom lies at a depth of 0.0 Å for S, 0.3 Å for Cu and 1.5 Å for B", "hse06_gap_eV": 2.74, "r2scan_rvv10_gap_without_spin_orbit_coupling_eV": 1.91, "spin_orbit_coupling_included": true, "bare_ionisation_energy_eV": 6.07, "bare_electron_affinity_eV": 3.34}, "film": {"formula": "Mg2SiO4", "space_group": "Pnma", "lattice_lengths_A": [10.116, 5.941, 4.739], "face": "(100)", "cells_in_the_ending": 1, "outer_planes_before_relaxing": "Mg, O₂ at 0.6 Å, SiO at 1.3 Å, O at 1.7 Å", "on_the_relaxed_bare_face": "each element's outermost atom lies at a depth of 0.0 Å for Mg, 0.2 Å for O and 0.9 Å for Si", "note": "The lattice lengths are the unstrained crystal's, and the bare levels the strained film's.", "hse06_gap_eV": 6.78, "r2scan_rvv10_gap_without_spin_orbit_coupling_eV": 5.67, "spin_orbit_coupling_included": false, "bare_ionisation_energy_eV": 6.6, "bare_electron_affinity_eV": -0.18}, "fit": "3 cells of Mg₂SiO₄(100) on 2 of CuBS₂(103), with [001] along [010], in 86.7 Å² and 280 atoms; the film is strained by +5.0% and −2.2% in the plane and −0.5% along its normal", "values": {"valence_offset_eV": -2.24, "conduction_offset_eV": 1.8, "work_of_separation_J_per_m2": 0.74, "shortest_distance_across_A": 1.93, "interface_dipole_eV": -1.72, "alignment": "straddling (type I), with the lower conduction edge in CuBS₂ and the higher valence edge in CuBS₂"}, "standard_errors": {}, "definitions": {"valence_offset_eV": "The film's valence edge less the substrate's.", "conduction_offset_eV": "The film's conduction edge less the substrate's.", "work_of_separation_J_per_m2": "The energy to part the interface into two relaxed slabs, with the film still strained.", "shortest_distance_across_A": "The shortest distance between an atom of the substrate and one of the film.", "interface_dipole_eV": "How far joining raises the film's levels against the substrate's, from where a common vacuum level puts them."}, "search": ["the learned potential PET-MAD, with D3's dispersion, relaxed 32 placings of 2 pairs of endings, and has a work of separation of 0.75 J/m² for this one", "CuBS₂ ends, before relaxing and in one cell of its face, in Cu, S at 0.3 Å, CuS at 0.7 Å, B at 1.3 Å", "Mg₂SiO₄ ends, before relaxing and in one cell of its face, in Mg, O₂ at 0.6 Å, SiO at 1.3 Å, O at 1.7 Å"], "other_endings": ["in the same DFT with CuBS₂ ending in S, B at 0.5 Å, S at 0.8 Å, B at 1.1 Å, which ranks 0.43 J/m² behind: valence offset +0.32 eV, conduction offset +4.36 eV, dipole +0.04 eV and work of separation 0.31 J/m², with a bare ionisation energy of 6.87 eV for CuBS₂ and Mg–S nearest across (its joined cell's furthest atom, of B, moved 0.64 Å)"], "bonding": "shortest distance across 1.93 Å (O–Cu, the film's atom first); contacts within 1.17 times their covalent radii and 0.7 Å of both atoms' shortest: O–Cu 3.5 per nm² at 1.93–2.31 Å, Mg–S 3.5 per nm² at 2.49–2.84 Å", "structure": {"cell_A": [[4.974, 0.0, 0.0], [0.0, 17.433, 0.0], [0.0, 0.0, 51.84]], "symbols": "S B S B S Cu S Cu S B S B S Cu S Cu S B S B S Cu S Cu S B S B S Cu S Cu S B S B S Cu S Cu S B S B S Cu S Cu S B S B S Cu S Cu S B S B S Cu S Cu S B S B S Cu S Cu S B S B S Cu S Cu S B S B S Cu S Cu S B S B S Cu S Cu S B S B S Cu S Cu S B S B S Cu S Cu Mg O O Si O O Mg Mg O O Si O O Mg Mg O O Si O O Mg Mg O O Si O O Mg Mg O O Si O O Mg Mg O O Si O O Mg Mg O O Si O O Mg Mg O O Si O O Mg Mg O O Si O O Mg Mg O O Si O O Mg Mg O O Si O O Mg Mg O O Si O O Mg Mg O O Si O O Mg Mg O O Si O O Mg Mg O O Si O O Mg Mg O O Si O O Mg Mg O O Si O O Mg Mg O O Si O O Mg Mg O O Si O O Mg Mg O O Si O O Mg Mg O O Si O O Mg Mg O O Si O O Mg Mg O O Si O O Mg Mg O O Si O O Mg", "substrate_atoms": 112, "positions_from_the_learned_potential_A": [[1.22, 3.01, 6.58], [0.41, 1.85, 7.6], [0.95, 0.05, 7.39], [2.72, 7.38, 8.41], [3.72, 5.82, 8.3], [2.37, 3.89, 8.31], [4.02, 2.27, 8.83], [2.43, 0.67, 9.07], [1.14, 7.5, 9.31], [4.96, 5.95, 9.78], [1.0, 4.37, 10.08], [4.94, 2.75, 10.44], [1.23, 1.32, 10.87], [2.49, 8.13, 11.0], [3.99, 6.48, 11.39], [2.47, 4.86, 11.71], [3.72, 3.0, 11.91], [2.49, 1.57, 12.34], [0.98, 8.64, 12.66], [0.0, 6.99, 12.98], [1.24, 5.57, 13.44], [0.0, 3.69, 13.63], [1.51, 2.05, 13.95], [0.0, 0.4, 14.27], [3.73, 7.25, 14.46], [2.49, 5.82, 14.91], [3.47, 4.18, 15.23], [2.49, 2.53, 15.56], [3.73, 1.11, 16.01], [0.0, 7.95, 16.2], [1.51, 6.31, 16.52], [0.0, 4.66, 16.84], [1.24, 2.79, 17.03], [0.0, 1.37, 17.48], [3.47, 8.43, 17.81], [2.49, 6.79, 18.13], [3.73, 5.37, 18.59], [2.49, 3.49, 18.77], [3.99, 1.85, 19.09], [2.48, 0.21, 19.42], [1.25, 7.04, 19.59], [4.96, 5.62, 20.03], [0.99, 3.99, 20.4], [4.95, 2.35, 20.7], [1.2, 0.88, 21.15], [2.46, 7.76, 21.37], [4.02, 6.15, 21.64], [2.35, 4.58, 22.18], [3.66, 2.63, 22.14], [2.41, 1.19, 22.62], [1.09, 8.26, 23.08], [0.38, 6.57, 22.88], [1.1, 5.36, 23.97], [0.25, 3.41, 23.5], [1.64, 1.84, 24.22], [0.63, 0.53, 25.61], [3.7, 11.73, 6.58], [2.9, 10.56, 7.6], [3.44, 8.76, 7.39], [0.24, 16.1, 8.41], [1.23, 14.53, 8.3], [4.86, 12.61, 8.31], [1.53, 10.99, 8.83], [4.92, 9.39, 9.07], [3.63, 16.22, 9.31], [2.47, 14.67, 9.78], [3.49, 13.09, 10.08], [2.46, 11.47, 10.44], [3.72, 10.04, 10.87], [0.01, 16.85, 11.0], [1.51, 15.2, 11.39], [4.96, 13.58, 11.71], [1.23, 11.71, 11.91], [0.0, 10.28, 12.34], [3.47, 17.35, 12.66], [2.49, 15.7, 12.98], [3.73, 14.28, 13.44], [2.49, 12.41, 13.63], [3.99, 10.76, 13.95], [2.49, 9.12, 14.27], [1.24, 15.96, 14.46], [0.0, 14.54, 14.91], [0.98, 12.89, 15.23], [0.0, 11.25, 15.56], [1.24, 9.82, 16.01], [2.49, 16.67, 16.2], [3.99, 15.02, 16.52], [2.49, 13.38, 16.84], [3.73, 11.5, 17.03], [2.49, 10.08, 17.48], [0.98, 17.15, 17.81], [0.0, 15.5, 18.13], [1.24, 14.08, 18.59], [0.0, 12.21, 18.77], [1.53, 10.58, 19.1], [0.03, 8.92, 19.39], [3.73, 15.77, 19.61], [2.49, 14.35, 20.02], [3.5, 12.73, 20.41], [2.52, 11.06, 20.71], [3.76, 9.61, 21.14], [4.82, 16.47, 21.48], [1.54, 14.9, 21.64], [0.03, 13.19, 22.1], [1.28, 11.31, 22.19], [0.04, 9.83, 22.6], [3.47, 17.04, 23.2], [2.89, 15.36, 22.84], [3.7, 14.02, 23.81], [2.8, 11.97, 23.7], [4.21, 10.32, 24.26], [1.0, 10.7, 25.42], [0.89, 17.42, 45.26], [4.94, 4.2, 45.05], [4.94, 1.58, 45.05], [0.64, 2.89, 44.36], [2.24, 2.89, 44.21], [2.21, 17.42, 43.88], [3.5, 1.48, 43.42], [3.51, 4.3, 43.42], [4.86, 2.89, 42.86], [4.77, 17.42, 42.5], [1.42, 17.42, 42.39], [2.16, 16.13, 41.7], [2.16, 1.26, 41.7], [1.05, 2.89, 41.16], [3.58, 17.41, 40.6], [4.65, 4.16, 40.0], [4.65, 1.61, 40.0], [3.9, 2.89, 39.28], [2.26, 2.89, 39.25], [2.44, 17.41, 38.9], [1.05, 1.43, 38.35], [1.06, 4.34, 38.35], [4.65, 2.89, 37.8], [4.82, 17.41, 37.44], [3.19, 17.41, 37.41], [2.43, 16.14, 36.7], [2.43, 1.26, 36.7], [3.52, 2.89, 36.09], [1.03, 17.41, 35.57], [4.92, 4.16, 34.97], [4.92, 1.61, 34.96], [0.7, 2.89, 34.25], [2.34, 2.89, 34.22], [2.16, 17.42, 33.86], [3.54, 1.43, 33.32], [3.54, 4.34, 33.31], [4.92, 2.89, 32.76], [4.75, 17.41, 32.41], [1.41, 17.41, 32.38], [2.17, 16.14, 31.67], [2.17, 1.25, 31.66], [1.1, 2.92, 31.03], [3.58, 17.42, 30.54], [4.66, 4.15, 29.92], [4.67, 1.59, 29.89], [3.93, 2.89, 29.19], [2.3, 2.89, 29.21], [2.44, 17.33, 28.87], [1.11, 1.44, 28.35], [1.05, 4.39, 28.14], [4.71, 2.87, 27.7], [4.82, 17.38, 27.32], [3.18, 17.38, 27.37], [2.48, 16.1, 26.65], [2.53, 1.33, 26.86], [3.41, 2.87, 26.14], [0.89, 11.61, 45.26], [4.94, 15.82, 45.05], [4.94, 13.2, 45.05], [0.64, 14.51, 44.36], [2.24, 14.51, 44.21], [2.21, 11.6, 43.88], [3.5, 13.1, 43.42], [3.51, 15.92, 43.42], [4.86, 14.51, 42.86], [4.77, 11.6, 42.5], [1.42, 11.6, 42.39], [2.16, 10.32, 41.7], [2.16, 12.89, 41.7], [1.05, 14.51, 41.16], [3.58, 11.6, 40.6], [4.65, 15.78, 40.0], [4.65, 13.23, 40.0], [3.9, 14.51, 39.28], [2.26, 14.51, 39.25], [2.44, 11.6, 38.9], [1.05, 13.06, 38.35], [1.06, 15.96, 38.35], [4.65, 14.51, 37.8], [4.82, 11.6, 37.44], [3.19, 11.6, 37.41], [2.43, 10.33, 36.7], [2.43, 12.88, 36.7], [3.52, 14.51, 36.09], [1.03, 11.6, 35.57], [4.92, 15.78, 34.97], [4.92, 13.24, 34.96], [0.7, 14.51, 34.25], [2.34, 14.51, 34.22], [2.16, 11.6, 33.86], [3.54, 13.06, 33.32], [3.54, 15.96, 33.31], [4.92, 14.51, 32.76], [4.75, 11.6, 32.41], [1.41, 11.6, 32.38], [2.17, 10.33, 31.67], [2.17, 12.88, 31.66], [1.09, 14.51, 31.05], [3.55, 11.59, 30.53], [4.66, 15.8, 29.92], [4.64, 13.23, 29.94], [3.9, 14.51, 29.24], [2.27, 14.5, 29.19], [2.36, 11.6, 28.86], [1.01, 13.03, 28.26], [1.07, 15.95, 28.25], [4.67, 14.51, 27.74], [4.73, 11.6, 27.49], [3.12, 11.63, 27.38], [2.39, 10.31, 26.69], [2.44, 12.93, 26.7], [3.43, 14.5, 26.21], [0.89, 5.79, 45.26], [4.94, 10.01, 45.05], [4.94, 7.39, 45.05], [0.64, 8.7, 44.36], [2.24, 8.7, 44.21], [2.21, 5.79, 43.88], [3.5, 7.29, 43.42], [3.51, 10.11, 43.42], [4.86, 8.7, 42.86], [4.77, 5.79, 42.5], [1.42, 5.79, 42.39], [2.16, 4.51, 41.7], [2.16, 7.08, 41.7], [1.05, 8.7, 41.16], [3.58, 5.79, 40.6], [4.65, 9.97, 40.0], [4.65, 7.42, 40.0], [3.9, 8.7, 39.28], [2.26, 8.7, 39.25], [2.44, 5.79, 38.9], [1.05, 7.24, 38.35], [1.06, 10.15, 38.35], [4.65, 8.7, 37.8], [4.82, 5.79, 37.44], [3.19, 5.79, 37.41], [2.43, 4.52, 36.7], [2.43, 7.07, 36.7], [3.52, 8.7, 36.09], [1.03, 5.79, 35.57], [4.92, 9.97, 34.97], [4.92, 7.42, 34.96], [0.7, 8.7, 34.25], [2.34, 8.7, 34.22], [2.16, 5.79, 33.86], [3.54, 7.24, 33.32], [3.54, 10.15, 33.31], [4.92, 8.7, 32.76], [4.75, 5.79, 32.41], [1.41, 5.79, 32.38], [2.17, 4.52, 31.67], [2.17, 7.07, 31.66], [1.08, 8.67, 31.04], [3.54, 5.78, 30.46], [4.62, 9.97, 29.96], [4.63, 7.42, 29.93], [3.88, 8.69, 29.24], [2.25, 8.71, 29.19], [2.38, 5.81, 28.78], [1.04, 7.23, 28.16], [1.0, 10.17, 28.37], [4.65, 8.74, 27.75], [4.77, 5.82, 27.44], [3.17, 5.82, 27.29], [2.53, 4.46, 26.65], [2.52, 7.16, 26.62], [3.47, 8.73, 26.16]], "relaxed_positions_A": [[1.22, 3.01, 6.58], [0.41, 1.85, 7.6], [0.95, 0.05, 7.39], [2.72, 7.38, 8.41], [3.72, 5.82, 8.3], [2.37, 3.89, 8.31], [4.02, 2.27, 8.83], [2.43, 0.67, 9.07], [1.14, 7.5, 9.31], [4.96, 5.95, 9.78], [1.0, 4.37, 10.08], [4.94, 2.75, 10.44], [1.23, 1.32, 10.87], [2.49, 8.13, 11.0], [3.99, 6.48, 11.39], [2.47, 4.86, 11.71], [3.72, 3.0, 11.91], [2.49, 1.57, 12.34], [0.98, 8.64, 12.66], [0.0, 6.99, 12.98], [1.24, 5.57, 13.44], [0.0, 3.69, 13.63], [1.51, 2.05, 13.95], [0.0, 0.4, 14.27], [3.73, 7.25, 14.46], [2.49, 5.82, 14.91], [3.47, 4.18, 15.23], [2.49, 2.53, 15.56], [3.73, 1.11, 16.01], [0.0, 7.95, 16.2], [1.51, 6.31, 16.52], [0.0, 4.66, 16.84], [1.24, 2.79, 17.03], [0.0, 1.37, 17.48], [3.47, 8.43, 17.81], [2.49, 6.79, 18.13], [3.73, 5.37, 18.59], [2.49, 3.49, 18.77], [3.99, 1.85, 19.09], [2.49, 0.21, 19.42], [1.25, 7.05, 19.6], [4.96, 5.62, 20.04], [0.99, 3.99, 20.4], [4.96, 2.34, 20.7], [1.2, 0.87, 21.15], [2.46, 7.77, 21.38], [4.01, 6.15, 21.65], [2.38, 4.56, 22.19], [3.68, 2.63, 22.14], [2.41, 1.18, 22.62], [1.08, 8.27, 23.08], [0.39, 6.58, 22.88], [1.13, 5.38, 23.98], [0.29, 3.41, 23.51], [1.66, 1.82, 24.23], [0.71, 0.53, 25.66], [3.7, 11.73, 6.58], [2.9, 10.56, 7.6], [3.44, 8.76, 7.39], [0.24, 16.1, 8.41], [1.23, 14.53, 8.3], [4.86, 12.61, 8.31], [1.53, 10.99, 8.83], [4.92, 9.39, 9.07], [3.63, 16.22, 9.31], [2.47, 14.67, 9.78], [3.49, 13.09, 10.08], [2.46, 11.47, 10.44], [3.72, 10.04, 10.87], [0.01, 16.85, 11.0], [1.51, 15.2, 11.39], [4.96, 13.58, 11.71], [1.23, 11.71, 11.91], [0.0, 10.28, 12.34], [3.47, 17.35, 12.66], [2.49, 15.7, 12.98], [3.73, 14.28, 13.44], [2.49, 12.41, 13.63], [3.99, 10.76, 13.95], [2.49, 9.12, 14.27], [1.24, 15.96, 14.46], [0.0, 14.54, 14.91], [0.98, 12.89, 15.23], [0.0, 11.25, 15.56], [1.24, 9.82, 16.01], [2.49, 16.67, 16.2], [3.99, 15.02, 16.52], [2.49, 13.38, 16.84], [3.73, 11.5, 17.03], [2.49, 10.08, 17.48], [0.98, 17.15, 17.81], [0.0, 15.5, 18.13], [1.24, 14.08, 18.59], [0.0, 12.21, 18.77], [1.53, 10.58, 19.1], [0.02, 8.93, 19.4], [3.73, 15.77, 19.61], [2.48, 14.34, 20.03], [3.5, 12.72, 20.41], [2.52, 11.06, 20.71], [3.77, 9.62, 21.14], [4.84, 16.47, 21.48], [1.55, 14.89, 21.64], [0.03, 13.18, 22.1], [1.29, 11.31, 22.2], [0.03, 9.84, 22.62], [3.48, 17.04, 23.18], [2.92, 15.35, 22.83], [3.72, 14.02, 23.82], [2.78, 11.97, 23.75], [4.22, 10.33, 24.27], [0.95, 10.73, 25.51], [0.9, 17.41, 45.29], [4.95, 4.2, 45.08], [4.95, 1.57, 45.08], [0.65, 2.88, 44.39], [2.26, 2.88, 44.24], [2.22, 17.41, 43.92], [3.52, 1.47, 43.45], [3.52, 4.29, 43.45], [4.87, 2.88, 42.89], [4.78, 17.41, 42.53], [1.43, 17.41, 42.42], [2.17, 16.13, 41.73], [2.17, 1.26, 41.73], [1.06, 2.88, 41.19], [3.59, 17.41, 40.64], [4.66, 4.15, 40.03], [4.67, 1.61, 40.03], [3.91, 2.88, 39.32], [2.27, 2.88, 39.29], [2.45, 17.41, 38.93], [1.07, 1.43, 38.38], [1.07, 4.33, 38.38], [4.66, 2.88, 37.83], [4.83, 17.41, 37.47], [3.2, 17.41, 37.44], [2.44, 16.13, 36.73], [2.44, 1.25, 36.73], [3.53, 2.88, 36.12], [1.04, 17.41, 35.6], [4.93, 4.15, 35.0], [4.93, 1.61, 35.0], [0.71, 2.88, 34.28], [2.35, 2.88, 34.25], [2.17, 17.41, 33.9], [3.55, 1.43, 33.35], [3.55, 4.33, 33.35], [4.94, 2.88, 32.8], [4.76, 17.41, 32.44], [1.42, 17.41, 32.41], [2.18, 16.13, 31.7], [2.18, 1.25, 31.7], [1.11, 2.92, 31.08], [3.58, 17.41, 30.59], [4.68, 4.15, 29.95], [4.67, 1.58, 29.93], [3.94, 2.88, 29.23], [2.31, 2.88, 29.24], [2.45, 17.33, 28.89], [1.12, 1.43, 28.41], [1.05, 4.38, 28.19], [4.72, 2.85, 27.74], [4.83, 17.39, 27.34], [3.18, 17.38, 27.4], [2.47, 16.12, 26.66], [2.51, 1.32, 26.87], [3.42, 2.86, 26.19], [0.9, 11.6, 45.29], [4.95, 15.82, 45.08], [4.95, 13.19, 45.08], [0.65, 14.5, 44.39], [2.26, 14.5, 44.24], [2.22, 11.6, 43.92], [3.52, 13.1, 43.45], [3.52, 15.91, 43.45], [4.87, 14.5, 42.89], [4.78, 11.6, 42.53], [1.43, 11.6, 42.42], [2.17, 10.31, 41.73], [2.17, 12.88, 41.73], [1.06, 14.5, 41.19], [3.59, 11.6, 40.64], [4.66, 15.78, 40.03], [4.67, 13.23, 40.03], [3.91, 14.5, 39.32], [2.27, 14.5, 39.29], [2.45, 11.6, 38.93], [1.07, 13.05, 38.38], [1.07, 15.96, 38.38], [4.66, 14.5, 37.83], [4.83, 11.6, 37.47], [3.2, 11.6, 37.44], [2.44, 10.32, 36.73], [2.44, 12.87, 36.73], [3.53, 14.5, 36.12], [1.04, 11.6, 35.6], [4.93, 15.78, 35.0], [4.93, 13.23, 35.0], [0.71, 14.5, 34.28], [2.35, 14.5, 34.25], [2.17, 11.6, 33.9], [3.55, 13.05, 33.35], [3.55, 15.96, 33.35], [4.94, 14.5, 32.8], [4.76, 11.6, 32.44], [1.42, 11.6, 32.41], [2.18, 10.32, 31.7], [2.18, 12.87, 31.7], [1.1, 14.5, 31.09], [3.56, 11.59, 30.57], [4.67, 15.79, 29.94], [4.66, 13.22, 29.95], [3.92, 14.51, 29.26], [2.29, 14.49, 29.2], [2.38, 11.6, 28.87], [1.02, 13.02, 28.28], [1.08, 15.95, 28.29], [4.68, 14.51, 27.76], [4.75, 11.58, 27.47], [3.13, 11.62, 27.4], [2.41, 10.3, 26.69], [2.44, 12.92, 26.7], [3.42, 14.5, 26.24], [0.9, 5.79, 45.29], [4.95, 10.01, 45.08], [4.95, 7.38, 45.08], [0.65, 8.69, 44.39], [2.26, 8.69, 44.24], [2.22, 5.79, 43.92], [3.52, 7.28, 43.45], [3.52, 10.1, 43.45], [4.87, 8.69, 42.89], [4.78, 5.79, 42.53], [1.43, 5.79, 42.42], [2.17, 4.5, 41.73], [2.17, 7.07, 41.73], [1.06, 8.69, 41.19], [3.59, 5.79, 40.64], [4.66, 9.97, 40.03], [4.67, 7.42, 40.03], [3.91, 8.69, 39.32], [2.27, 8.69, 39.29], [2.45, 5.79, 38.93], [1.07, 7.24, 38.38], [1.07, 10.15, 38.38], [4.66, 8.69, 37.83], [4.83, 5.79, 37.47], [3.2, 5.79, 37.44], [2.44, 4.51, 36.73], [2.44, 7.06, 36.73], [3.53, 8.69, 36.12], [1.04, 5.79, 35.6], [4.93, 9.97, 35.0], [4.93, 7.42, 35.0], [0.71, 8.69, 34.28], [2.35, 8.69, 34.25], [2.17, 5.79, 33.9], [3.55, 7.24, 33.35], [3.55, 10.14, 33.35], [4.94, 8.69, 32.8], [4.76, 5.79, 32.44], [1.42, 5.79, 32.41], [2.18, 4.51, 31.7], [2.18, 7.06, 31.7], [1.09, 8.66, 31.09], [3.55, 5.78, 30.5], [4.64, 9.97, 29.98], [4.65, 7.41, 29.95], [3.9, 8.68, 29.26], [2.27, 8.71, 29.21], [2.39, 5.81, 28.8], [1.05, 7.22, 28.19], [1.02, 10.17, 28.41], [4.67, 8.74, 27.76], [4.78, 5.8, 27.45], [3.17, 5.8, 27.31], [2.53, 4.45, 26.66], [2.53, 7.15, 26.64], [3.47, 8.72, 26.2]], "largest_force_eV_per_A": 0.043}, "notes_on_the_results": {"warnings": ["The joined cell has rearranged, moving an atom of Cu in CuBS₂ by 2.7 Å, and another search could end elsewhere.", "The crystals have begun to react or mix, and the values include that. These atoms have lost at least half of their shortest bonds to their own crystal, and are bonded to the other: 2 Cu of CuBS₂ (from S to O)."]}, "run_times": ["structure search with the learned potential PET-MAD and D3 (280 atoms): 984 s on 16 vCPUs (Intel Xeon).", "r²SCAN+rVV10 potentials and edges of a bulk crystal in our DFT code, 2 runs (8 to 28 atoms): 5 to 7 s each on 16 vCPUs (AMD EPYC, Intel Xeon).", "HSE06 band edges of a bulk crystal in our DFT code, 2 runs (8 to 28 atoms): 9 to 14 s each on 16 vCPUs (AMD EPYC, Intel Xeon).", "r²SCAN+rVV10 relaxation of a slab in our DFT code, 5 runs (112 to 280 atoms): 151 to 4,036 s each on 16 vCPUs (Intel Xeon).", "r²SCAN+rVV10 single point of a slab in our DFT code, 5 runs (112 to 280 atoms): 62 to 482 s each on 16 vCPUs (AMD EPYC, Intel Xeon)."]}